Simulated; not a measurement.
{"series": "Ordered monolayers: R = 11-hydroxyundecyl; bare Pt(111); 4.28 molecules per nm²", "what_changes": "the head", "about": "These values are gathered from the members' own records, and the series may have further members that aren't given here. A pair of members is compared in the methods that have both. The methods disagree on it if two put it in opposite orders, each by more than any stated margin, and it's otherwise too close to tell if one is within that margin. Signs are counted likewise. A percentage is null where the mean size is within the margin. Agreement between methods doesn't show that they're right.", "quantities": [{"quantity": "the energy of the equation, per molecule, in eV", "methods_and_checks": ["Plane-wave PAW DFT in VASP 6.6.1, at 0 K with no vibrations. rev-vdW-DF2 relaxed the structures, and r²SCAN+rVV10, optB88-vdW and BEEF-vdW are single points on those. These calculations missed our marks against measured monolayers, as their changes of work function are off by 69 to 87%, mostly too negative, and their energies are unchecked. A second, harder search of 55 random layers found a packing over 0.1 eV lower for 3 of them, by up to 0.3 eV (16%). It moved their changes of work function, which depend strongly on the packing, by about 0.14 eV (12%) on average, and by up to 1.6 eV."], "members": [{"member": "R–COOH → RCOO* + ½ H₂", "rev-vdW-DF2": -1.19, "r²SCAN+rVV10": -1.37, "optB88-vdW": -1.63, "BEEF-vdW": -0.51}, {"member": "R–PO(OH)₂ → RPO₃H* + ½ H₂", "rev-vdW-DF2": -1.77, "r²SCAN+rVV10": -1.96, "optB88-vdW": -2.23, "BEEF-vdW": -1.1}, {"member": "R–SH → RS* + ½ H₂", "rev-vdW-DF2": -2.52, "r²SCAN+rVV10": -2.69, "optB88-vdW": -2.81, "BEEF-vdW": -1.88}], "agreement": {"margin": 0.1, "all methods": {"on_each_member's_sign": {"agree": 3, "disagree": 0}, "on_each_pair's_order": {"agree": 3, "disagree": 0}}, "r²SCAN+rVV10 against rev-vdW-DF2": {"on_each_member's_sign": {"agree": 3, "disagree": 0}, "on_each_pair's_order": {"agree": 3, "disagree": 0}, "mean_difference": -0.18, "mean_absolute_difference_as_percent_of_the_mean_size": 9.9, "mean_absolute_difference_in_changes_between_members_as_percent_of_their_mean_size": 1.5}, "optB88-vdW against rev-vdW-DF2": {"on_each_member's_sign": {"agree": 3, "disagree": 0}, "on_each_pair's_order": {"agree": 3, "disagree": 0}, "mean_difference": -0.397, "mean_absolute_difference_as_percent_of_the_mean_size": 21.7, "mean_absolute_difference_in_changes_between_members_as_percent_of_their_mean_size": 12.8}, "BEEF-vdW against rev-vdW-DF2": {"on_each_member's_sign": {"agree": 3, "disagree": 0}, "on_each_pair's_order": {"agree": 3, "disagree": 0}, "mean_difference": 0.663, "mean_absolute_difference_as_percent_of_the_mean_size": 36.3, "mean_absolute_difference_in_changes_between_members_as_percent_of_their_mean_size": 3.0}}}, {"quantity": "the change of work function, in eV", "methods_and_checks": ["Plane-wave PAW DFT in VASP 6.6.1, at 0 K with no vibrations. rev-vdW-DF2 relaxed the structures, and r²SCAN+rVV10, optB88-vdW and BEEF-vdW are single points on those. These calculations missed our marks against measured monolayers, as their changes of work function are off by 69 to 87%, mostly too negative, and their energies are unchecked. A second, harder search of 55 random layers found a packing over 0.1 eV lower for 3 of them, by up to 0.3 eV (16%). It moved their changes of work function, which depend strongly on the packing, by about 0.14 eV (12%) on average, and by up to 1.6 eV."], "members": [{"member": "R–COOH → RCOO* + ½ H₂", "rev-vdW-DF2": -2.45, "r²SCAN+rVV10": -2.45, "optB88-vdW": -2.4, "BEEF-vdW": -2.27}, {"member": "R–PO(OH)₂ → RPO₃H* + ½ H₂", "rev-vdW-DF2": -0.79, "r²SCAN+rVV10": -0.75, "optB88-vdW": -0.75, "BEEF-vdW": -0.61}, {"member": "R–SH → RS* + ½ H₂", "rev-vdW-DF2": -2.23, "r²SCAN+rVV10": -2.22, "optB88-vdW": -2.19, "BEEF-vdW": -2.06}], "agreement": {"margin": 0.3, "all methods": {"on_each_member's_sign": {"agree": 3, "disagree": 0}, "on_each_pair's_order": {"agree": 2, "disagree": 0, "too_close_to_tell": 1}}, "r²SCAN+rVV10 against rev-vdW-DF2": {"on_each_member's_sign": {"agree": 3, "disagree": 0}, "on_each_pair's_order": {"agree": 2, "disagree": 0, "too_close_to_tell": 1}, "mean_difference": 0.0167, "mean_absolute_difference_as_percent_of_the_mean_size": 0.9, "mean_absolute_difference_in_changes_between_members_as_percent_of_their_mean_size": 2.4}, "optB88-vdW against rev-vdW-DF2": {"on_each_member's_sign": {"agree": 3, "disagree": 0}, "on_each_pair's_order": {"agree": 2, "disagree": 0, "too_close_to_tell": 1}, "mean_difference": 0.0433, "mean_absolute_difference_as_percent_of_the_mean_size": 2.4, "mean_absolute_difference_in_changes_between_members_as_percent_of_their_mean_size": 0.6}, "BEEF-vdW against rev-vdW-DF2": {"on_each_member's_sign": {"agree": 3, "disagree": 0}, "on_each_pair's_order": {"agree": 2, "disagree": 0, "too_close_to_tell": 1}, "mean_difference": 0.177, "mean_absolute_difference_as_percent_of_the_mean_size": 9.7, "mean_absolute_difference_in_changes_between_members_as_percent_of_their_mean_size": 0.6}}}]}